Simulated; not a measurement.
{"material": "F-43m CdS(100) on P3₁21 Te(10-10)", "family": "junctions of semiconductors and insulators", "design": {"substrate": "Te", "film": "CdS F-43m", "fit": 1}, "method": "One abrupt interface between two stoichiometric slabs in vacuum, at 0 K, with the film strained to the substrate. Indices are on the axes of each space group's standard setting. Each crystal was relaxed beforehand in r²SCAN+rVV10 in VASP. The learned potential PET-MAD ranked its faces and endings, and with D3 chose the arrangement, and but for magnetic metals and some other magnets set the film's thinning and inner displacements and each slab's far face, which DFT holds as they are. r²SCAN+rVV10 in our DFT code (PAW, 480 eV, dipole correction) relaxed up to 6 Å on each side of the interface, and the same atoms of each slab alone, for up to three pairs of endings. The values are those of the pair with the highest work of separation less the cost of its two cuts, which is the potential's less what the bare slabs gain in DFT. Band edges are those of the unstrained bulk crystals in HSE06, plus any spin–orbit shift from r²SCAN in VASP, lined up by the atoms' potentials in each slab's middle, and followed to the interface along any field there.", "check_against_measurements": {"summary": "The valence offsets were compared with published measurements on 103 pairs, whatever face was measured, and the conduction offsets on 40, many of them derived from measured gaps. They were 0.91 and 0.93 eV off (root mean square). Half of the valence offsets were within 0.38 eV, but 19 missed by over 1 eV, and the worst by 3.9 eV. Sorted afterwards, those with a face that is said to be made neutral by a partly filled plane, or with a warning of a field, did no better than predicting no change, and those with a gap of over 6 eV were about 1.2 eV off. The work and the dipole are unchecked. About a fifth of the library was added after this comparison: most of its magnets, ordered alloys and semimetals, every crystal of over 24 atoms, and those with Pr, Nd or a noble gas.", "properties": {"valence offset": {"bar": "missed, with a mean error in a change of 0.92 eV, against a bar of 0.35 and 1.76 for predicting no change", "least_change_taken_as_resolved": "0.95 eV"}, "conduction offset": {"bar": "missed, with a mean error in a change of 0.70 eV, against a bar of 0.35 and 1.42 for predicting no change", "least_change_taken_as_resolved": "0.95 eV"}}}, "known_limit": "Our DFT code often warns that a k-mesh, which is shifted off Γ, lacks the crystal's symmetry. For 107 bulk crystals with that warning, the HSE06 gaps were within 0.1 eV of VASP's. Its effect on the slabs is untested.", "warnings": ["Nothing tests how far the two crystals would react in time, or whether this interface could be grown. Other faces, endings or oxygen contents can give very different values."], "caution": "Some of these results are doubtful; see the notes after them.", "substrate": {"formula": "Te", "space_group": "P3_121", "lattice_lengths_A": [4.467, 4.467, 5.95], "face": "(10-10)", "cells_in_the_ending": 1, "outer_planes_before_relaxing": "Te, Te at 1.0 Å, Te at 2.1 Å", "hse06_gap_eV": 0.41, "r2scan_rvv10_gap_without_spin_orbit_coupling_eV": 0.34, "spin_orbit_coupling_included": true, "bare_ionisation_energy_eV": 4.7, "bare_electron_affinity_eV": 4.29}, "film": {"formula": "CdS", "space_group": "F-43m", "lattice_lengths_A": [5.862, 5.862, 5.862], "face": "(100)", "cells_in_the_ending": 2, "outer_planes_before_relaxing": "Cd, S₂ at 1.5 Å, Cd₂ at 2.9 Å", "on_the_relaxed_bare_face": "each element's outermost atom lies at a depth of 0.0 Å for Cd and 0.2 Å for S", "note": "The lattice lengths are the unstrained crystal's, and the bare levels the strained film's.", "hse06_gap_eV": 2.11, "r2scan_rvv10_gap_without_spin_orbit_coupling_eV": 1.5, "spin_orbit_coupling_included": true, "bare_ionisation_energy_eV": 6.25, "bare_electron_affinity_eV": 4.14}, "fit": "6 cells of CdS(100) on 4 of Te(10-10), with [010] along [0001], in 106.3 Å² and 168 atoms; the film is strained by +1.6% and +1.5% in the plane and −2.5% along its normal", "values": {"valence_offset_eV": -1.09, "conduction_offset_eV": 0.61, "work_of_separation_J_per_m2": 0.37, "shortest_distance_across_A": 2.87, "interface_dipole_eV": 0.46, "alignment": "straddling (type I), with the lower conduction edge in Te and the higher valence edge in Te"}, "standard_errors": {}, "definitions": {"valence_offset_eV": "The film's valence edge less the substrate's.", "conduction_offset_eV": "The film's conduction edge less the substrate's.", "work_of_separation_J_per_m2": "The energy to part the interface into two relaxed slabs, with the film still strained.", "shortest_distance_across_A": "The shortest distance between an atom of the substrate and one of the film.", "interface_dipole_eV": "How far joining raises the film's levels against the substrate's, from where a common vacuum level puts them."}, "search": ["the learned potential PET-MAD, with D3's dispersion, relaxed 32 placings of 2 pairs of endings, and has a work of separation of 0.39 J/m² for this one", "Te ends, before relaxing and in one cell of its face, in Te, Te at 1.0 Å, Te at 2.1 Å", "CdS(100) is made neutral by a partly filled outer plane, and ends, before relaxing and in 2 cells of its face, in Cd, S₂ at 1.5 Å, Cd₂ at 2.9 Å"], "other_endings": ["in the same DFT with CdS ending in S, Cd₂ at 1.5 Å, S₂ at 2.9 Å, which ranks 0.20 J/m² behind: valence offset −1.70 eV, conduction offset +0.00 eV, dipole +1.41 eV and work of separation 0.47 J/m², with a bare ionisation energy of 7.81 eV for CdS and S–Te nearest across (its joined cell's furthest atom, of Te, moved 1.35 Å; less sure, for a rearranged joined cell and the start of a reaction or of mixing)"], "bonding": "shortest distance across 2.87 Å (S–Te, the film's atom first); contacts within 1.17 times their covalent radii and 0.7 Å of both atoms' shortest: Cd–Te 3.8 per nm² at 2.92–3.18 Å", "structure": {"cell_A": [[0.0, 5.95, 0.0], [-17.866, 0.0, 0.0], [0.0, 0.0, 57.6]], "symbols": "Te Te Te Te Te Te Te Te Te Te Te Te Te Te Te Te Te Te Te Te Te Te Te Te Te Te Te Te Te Te Te Te Te Te Te Te Te Te Te Te Te Te Te Te Te Te Te Te Te Te Te Te Te Te Te Te Te Te Te Te Te Te Te Te Te Te Te Te Te Te Te Te Cd S S Cd Cd S S Cd Cd S S Cd Cd S S Cd Cd S S Cd Cd S S Cd Cd S S Cd Cd S S Cd Cd S S Cd Cd S S Cd Cd S S Cd Cd S S Cd Cd S S Cd Cd S S Cd Cd S S Cd Cd S S Cd Cd S S Cd Cd S S Cd Cd S S Cd Cd S S Cd Cd S S Cd Cd S S Cd Cd S S Cd Cd S S Cd", "substrate_atoms": 72, "positions_from_the_learned_potential_A": [[-10.65, 5.84, 6.6], [-12.33, 1.9, 7.52], [-10.58, 3.88, 8.63], [-12.83, 5.94, 10.52], [-10.12, 1.98, 11.54], [-12.81, 3.97, 12.56], [-10.57, 0.0, 14.38], [-12.35, 1.98, 15.4], [-10.57, 3.97, 16.43], [-12.81, 0.0, 18.25], [-10.12, 1.98, 19.27], [-12.81, 3.97, 20.3], [-10.57, 0.0, 22.11], [-12.35, 1.98, 23.14], [-10.68, 4.0, 24.19], [-12.88, 0.23, 26.25], [-9.9, 2.11, 27.42], [-12.8, 4.29, 28.38], [-6.18, 5.84, 6.6], [-7.86, 1.9, 7.52], [-6.12, 3.88, 8.63], [-8.36, 5.94, 10.52], [-5.65, 1.98, 11.54], [-8.34, 3.97, 12.56], [-6.11, 0.0, 14.38], [-7.88, 1.98, 15.4], [-6.11, 3.97, 16.43], [-8.34, 0.0, 18.25], [-5.65, 1.98, 19.27], [-8.34, 3.97, 20.3], [-6.11, 0.0, 22.11], [-7.88, 1.98, 23.14], [-6.14, 3.97, 24.17], [-8.44, 0.04, 26.02], [-5.63, 1.81, 26.9], [-7.95, 4.09, 27.99], [-1.72, 5.84, 6.6], [-3.4, 1.9, 7.52], [-1.65, 3.88, 8.63], [-3.89, 5.94, 10.52], [-1.18, 1.98, 11.54], [-3.87, 3.97, 12.56], [-1.64, 0.0, 14.38], [-3.42, 1.98, 15.4], [-1.64, 3.97, 16.43], [-3.87, 0.0, 18.25], [-1.18, 1.98, 19.27], [-3.87, 3.97, 20.3], [-1.64, 0.0, 22.11], [-3.42, 1.98, 23.14], [-1.57, 3.94, 24.13], [-3.85, 5.81, 25.89], [-1.28, 1.99, 27.21], [-4.04, 3.85, 27.93], [-15.12, 5.84, 6.6], [-16.8, 1.9, 7.52], [-15.05, 3.88, 8.63], [-17.29, 5.94, 10.52], [-14.58, 1.98, 11.54], [-17.27, 3.97, 12.56], [-15.04, 0.0, 14.38], [-16.82, 1.98, 15.4], [-15.04, 3.97, 16.43], [-17.27, 0.0, 18.25], [-14.58, 1.98, 19.27], [-17.27, 3.97, 20.3], [-15.04, 0.0, 22.11], [-16.82, 1.98, 23.14], [-15.08, 3.98, 24.14], [-17.2, 5.94, 26.55], [-14.65, 2.21, 27.31], [-17.68, 4.07, 28.75], [-11.48, 3.94, 51.0], [-15.78, 2.29, 50.83], [-13.12, 5.59, 50.82], [-17.43, 0.97, 49.37], [-14.45, 3.94, 49.37], [-15.94, 5.42, 47.92], [-12.95, 2.46, 47.92], [-17.43, 3.94, 46.51], [-14.45, 0.97, 46.51], [-15.94, 2.46, 45.08], [-12.96, 5.43, 45.08], [-11.47, 0.97, 43.65], [-14.45, 3.94, 43.65], [-15.94, 5.43, 42.22], [-12.96, 2.46, 42.22], [-11.47, 3.94, 40.79], [-14.45, 0.97, 40.79], [-15.94, 2.46, 39.36], [-12.96, 5.43, 39.36], [-17.43, 0.97, 37.93], [-14.45, 3.94, 37.93], [-15.94, 5.43, 36.51], [-12.96, 2.46, 36.51], [-11.47, 3.94, 35.08], [-14.45, 0.97, 35.08], [-15.9, 2.47, 33.69], [-13.02, 5.38, 33.67], [-11.46, 0.91, 32.33], [-14.42, 3.84, 32.17], [-16.06, 5.32, 30.82], [-12.84, 2.43, 30.8], [-14.27, 0.69, 29.8], [-5.52, 3.94, 51.0], [-9.83, 2.29, 50.83], [-7.16, 5.59, 50.82], [-11.47, 0.97, 49.37], [-8.49, 3.94, 49.37], [-9.99, 5.42, 47.92], [-7.0, 2.46, 47.92], [-11.47, 3.94, 46.51], [-8.49, 0.97, 46.51], [-9.98, 2.46, 45.08], [-7.0, 5.43, 45.08], [-5.52, 0.97, 43.65], [-8.49, 3.94, 43.65], [-9.98, 5.43, 42.22], [-7.0, 2.46, 42.22], [-5.52, 3.94, 40.79], [-8.49, 0.97, 40.79], [-9.98, 2.46, 39.36], [-7.0, 5.43, 39.36], [-11.47, 0.97, 37.93], [-8.49, 3.94, 37.93], [-9.98, 5.43, 36.51], [-7.0, 2.46, 36.51], [-5.52, 3.94, 35.08], [-8.49, 0.97, 35.08], [-9.97, 2.45, 33.67], [-6.99, 5.45, 33.61], [-5.51, 1.02, 32.15], [-8.5, 3.95, 32.19], [-10.25, 5.21, 30.82], [-7.0, 2.51, 30.69], [-8.78, 1.0, 30.07], [-17.43, 3.94, 51.0], [-3.87, 2.29, 50.83], [-1.21, 5.59, 50.82], [-5.51, 0.97, 49.37], [-2.54, 3.94, 49.37], [-4.03, 5.42, 47.92], [-1.04, 2.46, 47.92], [-5.52, 3.94, 46.51], [-2.54, 0.97, 46.51], [-4.03, 2.46, 45.08], [-1.05, 5.43, 45.08], [-17.43, 0.97, 43.65], [-2.54, 3.94, 43.65], [-4.03, 5.43, 42.22], [-1.05, 2.46, 42.22], [-17.43, 3.94, 40.79], [-2.54, 0.97, 40.79], [-4.03, 2.46, 39.36], [-1.05, 5.43, 39.36], [-5.52, 0.97, 37.93], [-2.54, 3.94, 37.93], [-4.03, 5.43, 36.51], [-1.05, 2.46, 36.51], [-17.43, 3.94, 35.08], [-2.54, 0.97, 35.08], [-4.02, 2.48, 33.63], [-1.04, 5.44, 33.69], [-17.35, 0.93, 32.33], [-2.58, 4.03, 32.22], [-3.95, 5.54, 30.72], [-0.82, 2.62, 30.99], [-2.24, 1.01, 29.77]], "relaxed_positions_A": [[-10.65, 5.84, 6.6], [-12.33, 1.9, 7.52], [-10.58, 3.88, 8.63], [-12.83, 5.94, 10.52], [-10.12, 1.98, 11.54], [-12.81, 3.97, 12.56], [-10.57, 0.0, 14.38], [-12.35, 1.98, 15.4], [-10.57, 3.97, 16.43], [-12.81, 0.0, 18.25], [-10.12, 1.98, 19.27], [-12.81, 3.97, 20.3], [-10.57, 0.0, 22.11], [-12.35, 1.98, 23.14], [-10.67, 4.01, 24.19], [-12.9, 0.22, 26.24], [-9.93, 2.08, 27.4], [-12.82, 4.25, 28.33], [-6.18, 5.84, 6.6], [-7.86, 1.9, 7.52], [-6.12, 3.88, 8.63], [-8.36, 5.94, 10.52], [-5.65, 1.98, 11.54], [-8.34, 3.97, 12.56], [-6.11, 0.0, 14.38], [-7.88, 1.98, 15.4], [-6.11, 3.97, 16.43], [-8.34, 0.0, 18.25], [-5.65, 1.98, 19.27], [-8.34, 3.97, 20.3], [-6.11, 0.0, 22.11], [-7.88, 1.98, 23.14], [-6.13, 3.96, 24.17], [-8.43, 0.03, 26.0], [-5.64, 1.8, 26.85], [-7.97, 4.04, 27.95], [-1.72, 5.84, 6.6], [-3.4, 1.9, 7.52], [-1.65, 3.88, 8.63], [-3.89, 5.94, 10.52], [-1.18, 1.98, 11.54], [-3.87, 3.97, 12.56], [-1.64, 0.0, 14.38], [-3.42, 1.98, 15.4], [-1.64, 3.97, 16.43], [-3.87, 0.0, 18.25], [-1.18, 1.98, 19.27], [-3.87, 3.97, 20.3], [-1.64, 0.0, 22.11], [-3.42, 1.98, 23.14], [-1.59, 3.95, 24.12], [-3.83, 5.79, 25.89], [-1.29, 2.0, 27.18], [-4.08, 3.87, 27.93], [-15.12, 5.84, 6.6], [-16.8, 1.9, 7.52], [-15.05, 3.88, 8.63], [-17.29, 5.94, 10.52], [-14.58, 1.98, 11.54], [-17.27, 3.97, 12.56], [-15.04, 0.0, 14.38], [-16.82, 1.98, 15.4], [-15.04, 3.97, 16.43], [-17.27, 0.0, 18.25], [-14.58, 1.98, 19.27], [-17.27, 3.97, 20.3], [-15.04, 0.0, 22.11], [-16.82, 1.98, 23.14], [-15.09, 4.0, 24.15], [-17.21, 5.96, 26.51], [-14.69, 2.18, 27.31], [-17.68, 4.07, 28.7], [-11.46, 3.94, 51.0], [-15.77, 2.29, 50.84], [-13.11, 5.59, 50.83], [-17.41, 0.96, 49.38], [-14.44, 3.94, 49.38], [-15.93, 5.42, 47.93], [-12.94, 2.46, 47.93], [-17.41, 3.94, 46.51], [-14.44, 0.97, 46.51], [-15.93, 2.45, 45.08], [-12.95, 5.43, 45.08], [-11.46, 0.97, 43.66], [-14.44, 3.94, 43.66], [-15.93, 5.43, 42.23], [-12.95, 2.45, 42.23], [-11.46, 3.94, 40.8], [-14.44, 0.97, 40.8], [-15.93, 2.45, 39.37], [-12.95, 5.43, 39.37], [-17.41, 0.97, 37.94], [-14.44, 3.94, 37.94], [-15.93, 5.43, 36.51], [-12.95, 2.45, 36.51], [-11.46, 3.94, 35.08], [-14.44, 0.97, 35.08], [-15.89, 2.47, 33.7], [-13.02, 5.37, 33.67], [-11.45, 0.89, 32.33], [-14.41, 3.83, 32.17], [-16.06, 5.3, 30.83], [-12.83, 2.41, 30.79], [-14.29, 0.69, 29.83], [-5.51, 3.94, 51.0], [-9.81, 2.29, 50.84], [-7.15, 5.59, 50.83], [-11.46, 0.96, 49.38], [-8.48, 3.94, 49.38], [-9.98, 5.42, 47.93], [-6.98, 2.46, 47.93], [-11.46, 3.94, 46.51], [-8.48, 0.97, 46.51], [-9.97, 2.45, 45.08], [-6.99, 5.43, 45.08], [-5.5, 0.97, 43.66], [-8.48, 3.94, 43.66], [-9.97, 5.43, 42.23], [-6.99, 2.45, 42.23], [-5.5, 3.94, 40.8], [-8.48, 0.97, 40.8], [-9.97, 2.45, 39.37], [-6.99, 5.43, 39.37], [-11.46, 0.97, 37.94], [-8.48, 3.94, 37.94], [-9.97, 5.43, 36.51], [-6.99, 2.45, 36.51], [-5.5, 3.94, 35.08], [-8.48, 0.97, 35.08], [-9.96, 2.45, 33.67], [-6.98, 5.45, 33.61], [-5.49, 1.01, 32.15], [-8.49, 3.95, 32.19], [-10.25, 5.2, 30.81], [-6.99, 2.5, 30.69], [-8.77, 0.99, 30.1], [-17.42, 3.94, 51.0], [-3.86, 2.29, 50.84], [-1.2, 5.59, 50.83], [-5.5, 0.96, 49.38], [-2.53, 3.94, 49.38], [-4.02, 5.42, 47.93], [-1.03, 2.46, 47.93], [-5.5, 3.94, 46.51], [-2.53, 0.97, 46.51], [-4.02, 2.45, 45.08], [-1.04, 5.43, 45.08], [-17.41, 0.97, 43.66], [-2.53, 3.94, 43.66], [-4.02, 5.43, 42.23], [-1.04, 2.45, 42.23], [-17.41, 3.94, 40.8], [-2.53, 0.97, 40.8], [-4.02, 2.45, 39.37], [-1.04, 5.43, 39.37], [-5.5, 0.97, 37.94], [-2.53, 3.94, 37.94], [-4.02, 5.43, 36.51], [-1.04, 2.45, 36.51], [-17.41, 3.94, 35.08], [-2.53, 0.97, 35.08], [-4.01, 2.48, 33.63], [-1.04, 5.44, 33.69], [-17.35, 0.94, 32.34], [-2.56, 4.02, 32.22], [-3.94, 5.52, 30.72], [-0.81, 2.61, 30.96], [-2.2, 0.97, 29.76]], "largest_force_eV_per_A": 0.027}, "notes_on_the_results": {"warnings": ["CdS's bare levels, and so the dipole, are those of its partly filled plane, and may be far from a real surface's. So may the line-up, where the crystals hardly bond.", "Alone, the slab of CdS has rearranged, moving an atom of Cd by 1.2 Å, much as in the joined cell. Its bare levels are that slab's, and the work is measured against it."]}, "run_times": ["structure search with the learned potential PET-MAD and D3 (168 atoms): 235 s on 16 vCPUs (AMD EPYC).", "r²SCAN+rVV10 potentials and edges of a bulk crystal in our DFT code, 2 runs (2 to 3 atoms): 4 to 13 s each on 16 vCPUs (AMD EPYC, Intel Xeon).", "HSE06 band edges of a bulk crystal in our DFT code, 2 runs (2 to 3 atoms): 7 s each on 16 vCPUs (AMD EPYC, Intel Xeon).", "r²SCAN+rVV10 relaxation of a slab in our DFT code, 5 runs (72 to 168 atoms): 96 to 943 s each on 16 vCPUs (AMD EPYC).", "r²SCAN+rVV10 single point of a slab in our DFT code, 5 runs (72 to 168 atoms): 76 to 531 s each on 16 vCPUs (AMD EPYC, Intel Xeon)."]}